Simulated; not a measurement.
{"what": "the Hf 4f XPS line, atom by atom", "series": ["the Hf 4f line in this stack, by the atom's bonds and depth, with typical atoms of the commonest and the most unlike bondings", "the core lines of orthorhombic Hf₀.₅Zr₀.₅O₂(100) on amorphous Al₂O₃ and of stacks of the same bonding, by the share of Zr among Hf and Zr"], "stack": "orthorhombic Hf₀.₅Zr₀.₅O₂(100) on amorphous Al₂O₃", "model": "The clean cell has 285 atoms and is 11.3 × 11.3 Å in the plane. It repeats 13 Å of orthorhombic Hf₀.₅Zr₀.₅O₂ and 11 Å of amorphous Al₂O₃, with no vacuum. The periodic stack has 13 Å of orthorhombic Hf₀.₅Zr₀.₅O₂(100), at its own lattice, and 11 Å of amorphous Al₂O₃, with two abrupt interfaces and no hydrogen. The crystal's longest axis is normal to the interfaces, so it is polarised along them, and not across them. The glass was melted and quenched between the crystal's faces, with springs to keep the crystal whole, on the learned potential NEP89, and then annealed on the learned potential PET-MAD, while a restraint kept the layers from polarising along the normal. This one was chosen from 8 that r²SCAN relaxed, by their energies, gaps, built-in fields and odd coordinations. It was made with Hf, of which Zr then replaced half, in an ordered pattern. r²SCAN aged it by keeping whichever of 322 local disturbances lowered it, and relaxed its atoms and its period. The disorder of so small a cell leaves a built-in field of about 0.3 V/nm in the orthorhombic Hf₀.₅Zr₀.₅O₂, in r²SCAN. It is one model of many possible local structures.", "method": "XPS binding energies by ΔSCF in VASP 6.6.1, with plane waves to 420 eV and PAW potentials, in the screened hybrid HSE06, the meta-GGA r²SCAN and the GGA PBEsol, each self-consistent. A binding energy is the total energy with one core electron taken from one atom, less the ground state's, with the atoms held. The valence electrons relax about the hole. The hole is spherical and has no spin, and the other core electrons are frozen, so there are no multiplets, spin–orbit splittings, satellites or widths. The structures were relaxed beforehand in our DFT code's HSE06. The runs have the one k-point (¼, ¼, ¼). The electron leaves the cell, and the hole's periodic images are removed by this study's own solution of Komsa and Pasquarello's model, with the layers' calculated optical permittivities. That leaves a lone hole at its nearest interface, with the thick layer on each side going on for ever, and with any layer of under 8.5 Å between them as it is. No layer has free carriers. The PAW files are Al_GW, Hf_sv_GW, O and Zr_sv. VASP's warning from BRMIX comes once, as a charged cell's run starts from neutral atoms' densities, and is harmless there. Where mixing didn't settle, a run went on by direct minimisation, and any error from FEXCP is that first try's.", "known_errors": "Against measurements, this study's HSE06 values (r²SCAN's at metals) were off on average by 0.32 eV (28.4%) in 55 shifts of atoms at interfaces or defects (with the right sign in 50 of the 51 of 0.3 eV or more), 0.33 eV (12.1%) in 16 shifts between layers (with the right sign in 16 of the 16 of 0.3 eV or more) and 0.42 eV (42% of a typical shift of 1 eV) in 38 lines counted from another element's or from a metal's Fermi level. Our marks are 25% with nine right signs in ten for each of the first two groups, and 0.5 eV for the third. By those, the first misses. Without GeO₂'s values, whose miss led us to change Ge's PAW file, the first group was 0.29 eV (26.6%) off, and the first misses. 49 more measured values have no calculated one. A measured peak's assignment to a bonding is itself often inferred, and some were measured on another shell, as Ga's and Ge's 3d. As a test of the frozen core, HSE06's shifts between gas molecules were set against all-electron ΔSCF in PySCF: Hf 4f was, on average over 3 shifts, 0.29 eV (21%) too large. In r²SCAN, a cell of twice the area moved six shifts in three clean stacks by up to 0.04 eV (4% of a shift of 1 eV), and a 4 × 4 mesh of k-points by up to 0.01. A shift between two layers includes this model's interface dipole. Its error can only be judged from the band offsets, which have the functional's own error too.", "conventions": "A shift is positive where the binding energy is higher, and counts from a layer's mean line in the clean stack: Hf 4f from that of the orthorhombic Hf₀.₅Zr₀.₅O₂. A mean line is that of the layer's regular inner atoms, with their mean initial state and the mean screening of up to three of them. A shift's initial-state part is that of the core's Kohn–Sham level in the ground state, and its final-state part is the rest, which comes from how the hole is screened. Each binding energy is calculated as a difference from the same line in a gas. A shift uses no measured value. The valence edge of orthorhombic Hf₀.₅Zr₀.₅O₂ is its bulk's, at the layer's middle in the clean stack, in each functional's own bands, and a crystal's includes spin–orbit coupling. Its distance from this cell's last filled level is our DFT code's, with r²SCAN's for PBEsol. A measurement from the Fermi level is higher by that level's height over the edge. An IAO charge is an atom's charge in our DFT code's intrinsic atomic orbitals, in HSE06, without the hole. Atoms keep their numbers in the clean stack. A depth counts from the plane that divides two layers, which an interface's own atoms can lie on either side of. Interface 1 is orthorhombic Hf₀.₅Zr₀.₅O₂(100) under amorphous Al₂O₃. Interface 2 is orthorhombic Hf₀.₅Zr₀.₅O₂(100) over amorphous Al₂O₃.", "mean_lines": [{"line": "Hf 4f", "layer": "orthorhombic Hf₀.₅Zr₀.₅O₂", "inner_atoms": 15, "of_which_a_hole_counts_in_the_mean": 3, "shift_eV": "the zero", "Hf 4f binding energy from the valence edge of orthorhombic Hf₀.₅Zr₀.₅O₂, less that of gaseous HfF₄ from the vacuum, eV": {"HSE06": -11.64, "r²SCAN": -10.84, "PBEsol": -10.56}, "standard_deviation_of_their_initial_state_shifts_in_PBEsol_eV": 0.09, "slope_of_the_layer's_initial_state_shifts_along_z_in_PBEsol_eV_per_nm": 0.2, "part of the line that is screening by the other layers, in the continuum model, eV": 0.03}], "atoms_with_a_hole": [{"atom": "Hf30", "place": "6.4 Å into the orthorhombic Hf₀.₅Zr₀.₅O₂ from interface 1", "bonds_angstrom": {"O52": 2.045, "O63": 2.09, "O64": 2.099, "O58": 2.126, "O81": 2.156, "O73": 2.269, "O72": 2.294}, "iao_charge": 1.55, "Hf 4f shift, eV": {"HSE06": 0.01, "r²SCAN": 0.01, "PBEsol": 0.01}, "parts_of_PBEsol's_shift_eV": {"initial_state": 0.01, "final_state": 0.0}}, {"atom": "Hf26", "place": "6.4 Å into the orthorhombic Hf₀.₅Zr₀.₅O₂ from interface 1", "bonds_angstrom": {"O54": 2.025, "O65": 2.071, "O66": 2.107, "O57": 2.135, "O86": 2.181, "O74": 2.276, "O71": 2.282}, "iao_charge": 1.55, "Hf 4f shift, eV": {"HSE06": -0.07, "r²SCAN": -0.06, "PBEsol": -0.05}, "parts_of_PBEsol's_shift_eV": {"initial_state": -0.05, "final_state": 0.0}}, {"atom": "Hf29", "place": "6.4 Å into the orthorhombic Hf₀.₅Zr₀.₅O₂ from interface 1", "bonds_angstrom": {"O59": 2.033, "O67": 2.101, "O51": 2.122, "O70": 2.138, "O90": 2.157, "O80": 2.242, "O78": 2.279}, "iao_charge": 1.55, "Hf 4f shift, eV": {"HSE06": 0.03, "r²SCAN": 0.03, "PBEsol": 0.03}, "parts_of_PBEsol's_shift_eV": {"initial_state": 0.03, "final_state": 0.0}}, {"atom": "Hf50", "place": "1.3 Å into the orthorhombic Hf₀.₅Zr₀.₅O₂ from interface 1", "bonds_angstrom": {"O143": 1.971, "O122": 1.974, "O119": 2.027, "O235": 2.046, "O140": 2.408, "O104": 2.438}, "iao_charge": 1.59, "parts_of_PBEsol's_shift_eV": {"initial_state": -0.24}}, {"atom": "Hf49", "place": "1.0 Å into the orthorhombic Hf₀.₅Zr₀.₅O₂ from interface 1", "bonds_angstrom": {"O141": 2.067, "O115": 2.076, "O125": 2.097, "O149": 2.118, "O139": 2.238, "O107": 2.253, "O265": 2.295}, "iao_charge": 1.6, "Hf 4f shift, eV": {"PBEsol": 0.2}, "parts_of_PBEsol's_shift_eV": {"final_state": 0.08}}], "agreement_of_the_functionals_on_those_shifts": {"margin": 0.1, "all methods": {"on_each_atom's_sign": {"agree": 2, "disagree": 0, "too_close_to_tell": 3}, "on_each_pair's_order": {"agree": 6, "disagree": 0, "too_close_to_tell": 4}}, "r²SCAN against HSE06": {"on_each_atom's_sign": {"agree": 2, "disagree": 0, "too_close_to_tell": 3}, "on_each_pair's_order": {"agree": 6, "disagree": 0, "too_close_to_tell": 4}, "mean_difference": -0.002, "mean_absolute_difference_as_percent_of_the_mean_size": null, "mean_absolute_difference_in_changes_between_atoms_as_percent_of_their_mean_size": 8.1}, "PBEsol against HSE06": {"on_each_atom's_sign": {"agree": 2, "disagree": 0, "too_close_to_tell": 3}, "on_each_pair's_order": {"agree": 6, "disagree": 0, "too_close_to_tell": 4}, "mean_difference": 0.0, "mean_absolute_difference_as_percent_of_the_mean_size": null, "mean_absolute_difference_in_changes_between_atoms_as_percent_of_their_mean_size": 9.5}}, "PBEsol's initial-state shifts of all the Hf atoms, with no hole": [{"layer": "orthorhombic Hf₀.₅Zr₀.₅O₂", "bonded_to": "six O", "atoms": 1, "mean_eV": -0.24}, {"layer": "orthorhombic Hf₀.₅Zr₀.₅O₂", "bonded_to": "seven O", "atoms": 24, "mean_eV": -0.03, "range_eV": [-0.6, 0.49]}], "median minutes for one hole on 32 CPUs, with each functional starting from the last one's orbitals": {"PBEsol": 5.7, "r²SCAN": 4.9, "HSE06": 43.3}, "run_times": ["single points of the ground state in VASP, in PBEsol, then r²SCAN, then HSE06 (285 atoms): 3,722 s on 32 vCPUs (AMD EPYC).", "single points with a core hole in VASP, in PBEsol, then r²SCAN, then HSE06, 5 runs (285 atoms): 2,957 to 5,358 s each on 32 vCPUs (AMD EPYC, Intel Xeon)."]}